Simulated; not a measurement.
{"series": "The ideal strength of diamond-cubic crystals in tension along [2 1 0]", "what_changes": "the crystal", "about": "These values are gathered from the members' own records, and the series may have further members that aren't given here. A pair of members is compared in the methods that have both. The methods disagree on it if two put it in opposite orders, each by more than any stated margin, and it's otherwise too close to tell if one is within that margin. Signs are counted likewise. A percentage is null where the mean size is within the margin. Agreement between methods doesn't show that they're right.", "quantities": [{"quantity": "the peak stress, in GPa", "methods_and_checks": ["The ideal strength is the first peak of the true stress against the engineering strain, along a path that keeps the cell's periodicity and the symmetry that the load leaves. It is an upper bound for a crystal with no defects, and real ones usually fail far below it. Each functional followed its own path in VASP 6.6.1 (a patched build), but any value of HSE06's is an estimate from a single point. On the cases calculated so far, the main method missed its check against published measurements, most of them taken from abstracts or at second hand: the limit in tension should be at least the strength of the best whiskers, nanowires and sheets, and was 2.4 times that at the median of 31 axes. But it was over 10% below in 5, mostly fcc metals along [1 1 0], whose measurements are themselves doubtful. Over all, the order was right in 84% of the pairs whose measurements differ by over 30%."], "members": [{"member": "diamond-cubic C", "note": "In r²SCAN the path becomes unstable at about 19.9% strain and 126.8 GPa, which is 98% of its highest stress, by a long elastic wave that runs along about (1, 0, 0) in x, y and z and moves the atoms along (0, 0.1, -1). Beyond that the crystal would leave this path. It may fail there, or turn into a less symmetric form that carries more, which wasn't followed.", "r2SCAN": 129.6, "PBEsol": 130.1, "RPBE": 119.2, "HSE06": 143.4}, {"member": "diamond-cubic Si", "note": "HSE06's estimate is rough, since on its coarser k-mesh the same estimate of r²SCAN's own stress is 10% off.", "r2SCAN": 21.9, "PBEsol": 17.5, "RPBE": 19.1, "HSE06": 21.9}, {"member": "diamond-cubic Ge", "note": "HSE06's estimate is rough, since on its coarser k-mesh the same estimate of r²SCAN's own stress is 21% off.", "r2SCAN": 13.9, "PBEsol": 11.5, "RPBE": 11.0, "HSE06": 14.3}], "agreement": {"margin": 0.2, "all methods": {"on_each_member's_sign": {"agree": 3, "disagree": 0}, "on_each_pair's_order": {"agree": 3, "disagree": 0}}, "PBEsol against r2SCAN": {"on_each_member's_sign": {"agree": 3, "disagree": 0}, "on_each_pair's_order": {"agree": 3, "disagree": 0}, "mean_difference": -2.1, "mean_absolute_difference_as_percent_of_the_mean_size": 4.4, "mean_absolute_difference_in_changes_between_members_as_percent_of_their_mean_size": 4.2}, "RPBE against r2SCAN": {"on_each_member's_sign": {"agree": 3, "disagree": 0}, "on_each_pair's_order": {"agree": 3, "disagree": 0}, "mean_difference": -5.37, "mean_absolute_difference_as_percent_of_the_mean_size": 9.7, "mean_absolute_difference_in_changes_between_members_as_percent_of_their_mean_size": 6.6}, "HSE06 against r2SCAN": {"on_each_member's_sign": {"agree": 3, "disagree": 0}, "on_each_pair's_order": {"agree": 3, "disagree": 0}, "mean_difference": 4.73, "mean_absolute_difference_as_percent_of_the_mean_size": 8.6, "mean_absolute_difference_in_changes_between_members_as_percent_of_their_mean_size": 11.9}}}, {"quantity": "the strain at the peak, in per cent", "methods_and_checks": ["The ideal strength is the first peak of the true stress against the engineering strain, along a path that keeps the cell's periodicity and the symmetry that the load leaves. It is an upper bound for a crystal with no defects, and real ones usually fail far below it. Each functional followed its own path in VASP 6.6.1 (a patched build), but any value of HSE06's is an estimate from a single point. On the cases calculated so far, the main method missed its check against published measurements, most of them taken from abstracts or at second hand: the limit in tension should be at least the strength of the best whiskers, nanowires and sheets, and was 2.4 times that at the median of 31 axes. But it was over 10% below in 5, mostly fcc metals along [1 1 0], whose measurements are themselves doubtful. Over all, the order was right in 84% of the pairs whose measurements differ by over 30%."], "members": [{"member": "diamond-cubic C", "note": "In r²SCAN the path becomes unstable at about 19.9% strain and 126.8 GPa, which is 98% of its highest stress, by a long elastic wave that runs along about (1, 0, 0) in x, y and z and moves the atoms along (0, 0.1, -1). Beyond that the crystal would leave this path. It may fail there, or turn into a less symmetric form that carries more, which wasn't followed.", "r2SCAN": 25.0, "PBEsol": 25.0, "RPBE": 22.5}, {"member": "diamond-cubic Si", "note": "HSE06's estimate is rough, since on its coarser k-mesh the same estimate of r²SCAN's own stress is 10% off.", "r2SCAN": 22.5, "PBEsol": 17.5, "RPBE": 22.5}, {"member": "diamond-cubic Ge", "note": "HSE06's estimate is rough, since on its coarser k-mesh the same estimate of r²SCAN's own stress is 21% off.", "r2SCAN": 20.0, "PBEsol": 17.5, "RPBE": 22.5}], "agreement": {"margin": 2.0, "all methods": {"on_each_member's_sign": {"agree": 3, "disagree": 0}, "on_each_pair's_order": {"agree": 0, "disagree": 0, "too_close_to_tell": 3}}, "PBEsol against r2SCAN": {"on_each_member's_sign": {"agree": 3, "disagree": 0}, "on_each_pair's_order": {"agree": 2, "disagree": 0, "too_close_to_tell": 1}, "mean_difference": -2.5, "mean_absolute_difference_as_percent_of_the_mean_size": 11.1, "mean_absolute_difference_in_changes_between_members_as_percent_of_their_mean_size": 100.0}, "RPBE against r2SCAN": {"on_each_member's_sign": {"agree": 3, "disagree": 0}, "on_each_pair's_order": {"agree": 0, "disagree": 0, "too_close_to_tell": 3}, "mean_difference": 0.0, "mean_absolute_difference_as_percent_of_the_mean_size": 7.4, "mean_absolute_difference_in_changes_between_members_as_percent_of_their_mean_size": 100.0}}}]}